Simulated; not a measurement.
{"formula": "PbCeI6", "space_group": "C2/c", "property": "Bader charges", "method": {"name": "r²SCAN+rVV10, with Bader's analysis of the density", "program": "our DFT code", "known_error": "In our tests on over 100 crystals, our DFT code's and VASP's mean charges of an element differed by 0.01 e in the median, and by about 0.3 e at most, in perchlorates, where our DFT code's match a calculation with all the electrons."}, "notes": ["A Bader charge is not an oxidation state: in a salt it's usually smaller, and in an alloy it also counts how the atoms share the space.", "Our own script averages the atoms' charges, and gives any maximum of the density on a bond between two like atoms of a non-metal or metalloid to those atoms.", "The values leave out spin–orbit coupling.", "The remaining notes are on the crystal's structure and ground state.", "r²SCAN leaves the 4f electron of trivalent Ce at the Fermi level, which can make an insulator a metal. A partly filled 4f shell has several states in r²SCAN, and a calculation can end in one that is up to 0.1 eV per atom above the lowest."], "caution": "The crystal's structure or ground state is in some doubt; see the notes after the results.", "values": {"mean_charges_e": {"Pb": 1.0, "Ce": 1.85, "I": -0.47}, "mean_basin_volumes_Å3": {"Pb": 26.3, "Ce": 20.4, "I": 50.8}}, "structure": {"cell": {"a": 7.726, "b": 13.313, "c": 14.072, "beta": 100.55}, "sites": [["Pb", "4e", 0, 0.0821, 0.25], ["Ce", "4e", 0, 0.4159, 0.25], ["I", "8f", 0.1221, 0.2585, 0.1216], ["I", "8f", 0.1113, 0.4213, 0.6243], ["I", "8f", 0.1396, 0.0874, 0.6209]], "relaxed_in": "r²SCAN+rVV10", "starting_structure": "a guess, made by putting other elements into another crystal's structure, and relaxing or resizing it with learned potentials"}, "ground_state": {"method": "r²SCAN+rVV10", "program": "our DFT code", "energy_above_hull_meV_per_atom": 37, "magnetic_order": "none"}, "notes_on_the_results": {"notes": ["The remaining notes are on the crystal's structure and ground state.", "Spin–orbit coupling narrows the gap in r²SCAN+rVV10 little, if at all. In our tests on such compounds of Pb, Bi or Po, that gap was typically 20 to 30% narrower than HSE06's, which may itself be too wide.", "Its Ce comes out tetravalent, with no moment, which is doubtful in a compound without N, O, F or Cl: in our tests Ce was trivalent in all 30 such compounds that had a gap and a measured structure, though most of their formulas ask for that. So the real crystal, if it exists, may have moments on Ce, and then a narrower gap or none, whatever the method's usual error."]}, "run_times": {"this_property": ["Our DFT code, r²SCAN+rVV10 single point with Bader charges (16 atoms, 60 k-points): 93 s on 16 vCPUs (Intel Xeon)."]}}